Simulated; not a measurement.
{"material": "amorphous Si₁₇S₈₃", "family": "chalcogenide glasses", "design": {"Ge": 0, "As": 0, "Sb": 0, "Si": 17, "Ga": 0, "chalcogens": {"S": 100}}, "nominal_atomic_percent": {"Si": 17, "S": 83.0}, "method": "One small cell of this glass, which a learned potential quenched from the melt. r²SCAN-D3 in the DFT code relaxed the atoms without spin, in a cell whose volume the potential had set, and HSE06 was run on the result. A gap lies between a cell's highest filled and lowest empty levels at Γ. The gap without tail states leaves about four orbitals per hundred atoms out of each band. The formation energy is from the elements' crystals, with no correction. The quench is many orders of magnitude faster than any real melt's, and the glass has no hydrogen or pores, so a deposited film may be denser or lighter. This composition may crystallise or unmix when it is really melted. In tests r²SCAN-D3 lowered the potential's resting cells by 20 to 75 meV/atom, so the potential's structures are approximate.", "check_against_measurements": "None of these values has been checked against measurements.", "atoms_in_the_cell": {"S": 67, "Si": 14}, "shows_crystalline_order": false, "formation_energy_ev_per_atom": -0.276, "r2scan_gap_ev": 0.061, "r2scan_gap_without_tail_states_ev": 2.598, "hse06_gap_ev": 0.08, "hse06_gap_without_tail_states_ev": 3.369, "relaxation": {"converged": true, "steps": 39, "energy_change_ev": -2.325, "largest_force_left_ev_per_angstrom": 0.026}, "structure_from_the_learned_potential": {"cubic_cell_side_angstrom": 13.357, "positions_angstrom": {"S": [[10.539, 8.778, 2.374], [4.599, 3.712, 7.838], [0.255, 12.028, 0.614], [1.609, 2.582, 10.324], [5.866, 12.904, 13.059], [11.97, 0.087, 3.578], [9.263, 0.589, 8.912], [10.768, 12.574, 8.504], [11.459, 3.628, 3.227], [8.943, 3.993, 7.086], [6.141, 12.991, 8.604], [11.428, 8.509, 11.361], [4.629, 12.238, 11.517], [8.471, 8.517, 2.581], [13.041, 9.506, 8.125], [1.948, 2.441, 5.871], [9.156, 0.859, 12.37], [9.623, 4.3, 2.564], [3.926, 11.14, 1.311], [2.942, 6.778, 8.476], [0.185, 2.169, 0.306], [2.665, 9.717, 2.148], [12.273, 13.217, 9.723], [0.489, 0.144, 8.394], [11.08, 3.939, 12.389], [7.579, 9.951, 1.639], [3.161, 4.108, 13.193], [2.065, 0.734, 9.517], [11.407, 3.252, 10.46], [3.271, 1.11, 1.535], [12.814, 10.387, 4.627], [7.887, 3.964, 5.313], [11.507, 2.088, 6.296], [12.802, 10.218, 0.233], [3.467, 12.547, 5.734], [0.747, 3.666, 8.77], [12.924, 4.111, 13.202], [4.806, 7.507, 0.514], [10.793, 8.156, 5.81], [1.695, 10.005, 7.948], [12.618, 4.71, 9.68], [10.151, 8.638, 9.763], [11.716, 10.515, 11.826], [0.926, 7.38, 5.734], [3.783, 5.479, 5.259], [4.107, 8.83, 5.83], [9.364, 11.153, 4.69], [8.753, 5.367, 4.092], [7.838, 2.019, 0.118], [1.83, 4.108, 2.815], [10.51, 0.258, 0.385], [6.263, 6.738, 7.553], [4.886, 9.666, 9.21], [2.621, 9.34, 11.973], [7.838, 0.149, 7.533], [7.993, 10.986, 10.463], [8.33, 8.945, 10.648], [1.333, 6.932, 0.794], [8.944, 1.129, 3.936], [4.882, 2.191, 4.547], [9.489, 12.079, 1.371], [4.459, 6.383, 2.234], [2.007, 0.402, 3.018], [6.054, 1.533, 12.594], [10.897, 4.046, 6.554], [7.227, 10.001, 7.009], [1.419, 12.54, 12.34]], "Si": [[2.84, 8.377, 0.49], [10.93, 1.817, 4.248], [2.408, 8.234, 6.991], [4.388, 5.744, 7.289], [3.116, 0.968, 4.82], [6.584, 10.905, 8.835], [9.984, 12.714, 3.373], [2.715, 5.447, 1.433], [5.555, 8.754, 7.399], [2.068, 2.811, 1.124], [12.773, 8.847, 6.105], [3.124, 11.27, 12.677], [3.802, 3.437, 5.871], [10.833, 9.667, 4.296]]}}, "structure_relaxed_by_dft": {"cubic_cell_side_angstrom": 13.357, "positions_angstrom": {"S": [[11.454, 8.788, 2.226], [4.585, 3.46, 8.157], [0.361, 12.725, 0.022], [0.913, 2.701, 9.859], [6.101, 13.17, 0.172], [11.646, 0.018, 2.999], [9.617, 0.644, 8.337], [10.734, 12.302, 9.088], [10.399, 3.398, 2.304], [9.505, 4.487, 6.755], [6.645, 12.621, 8.92], [11.996, 8.476, 11.618], [5.225, 12.249, 11.828], [9.834, 7.504, 1.882], [13.281, 9.419, 8.058], [1.81, 2.892, 5.908], [8.76, 0.48, 11.884], [8.379, 3.857, 2.362], [3.88, 11.581, 1.527], [3.003, 6.539, 8.49], [13.289, 2.552, 0.267], [2.457, 10.211, 2.191], [12.358, 13.015, 9.989], [0.253, 13.182, 8.248], [11.024, 4.795, 12.423], [8.103, 8.336, 1.953], [2.924, 4.389, 0.036], [1.724, 1.16, 8.848], [10.543, 4.087, 10.507], [2.909, 1.575, 1.871], [13.046, 10.593, 4.598], [7.915, 3.878, 5.576], [11.563, 2.246, 5.417], [12.988, 10.855, 0.305], [2.128, 12.688, 6.248], [13.041, 3.669, 8.364], [12.966, 4.473, 12.744], [4.671, 7.733, 0.769], [11.201, 8.116, 5.693], [1.962, 9.84, 8.151], [12.01, 5.052, 9.367], [10.671, 8.366, 10.076], [11.51, 10.431, 12.286], [1.407, 7.635, 5.504], [4.369, 5.236, 5.451], [4.588, 8.716, 6.188], [9.451, 10.841, 4.435], [7.977, 5.116, 3.924], [7.952, 2.248, 12.339], [1.255, 4.625, 2.86], [10.087, 13.197, 13.338], [6.478, 6.396, 8.092], [5.223, 9.402, 9.606], [2.789, 9.725, 12.115], [8.107, 13.04, 7.464], [8.261, 10.351, 11.018], [8.786, 8.351, 10.929], [1.224, 7.399, 0.788], [8.571, 0.754, 3.797], [4.678, 1.609, 5.102], [9.181, 11.708, 1.141], [4.161, 6.654, 2.489], [1.776, 0.511, 3.248], [6.057, 1.772, 0.025], [11.173, 4.265, 5.608], [7.737, 9.537, 7.525], [1.939, 12.983, 12.024]], "Si": [[2.82, 8.784, 0.66], [10.484, 1.705, 3.64], [2.741, 8.14, 7.103], [4.625, 5.491, 7.552], [2.586, 1.016, 5.185], [7.009, 10.526, 9.274], [9.718, 12.471, 3.062], [2.431, 5.811, 1.554], [5.931, 8.441, 7.839], [1.684, 3.206, 1.317], [13.153, 8.956, 5.982], [3.412, 11.646, 12.79], [3.877, 3.27, 6.125], [11.19, 9.64, 4.194]]}}, "run_times": ["a learned potential's quench at 0.5 K/ps in LAMMPS, 4 melts to a run, 4 runs (400 atoms): 4,321 to 4,569 s each on 4 vCPUs (Intel Xeon).", "a learned potential's quench of 6 small cells in LAMMPS (81 atoms): 223 s on 4 vCPUs (AMD EPYC).", "r²SCAN-D3 relaxation, 6 runs (78 to 82 atoms): 83 to 1,054 s each on 16 vCPUs (AMD EPYC, Intel Xeon).", "r²SCAN-D3 single point, 6 runs (78 to 82 atoms): 5 to 13 s each on 16 vCPUs (AMD EPYC, Intel Xeon).", "HSE06 single point, 5 runs (78 to 82 atoms): 12 to 29 s each on 16 vCPUs (AMD EPYC, Intel Xeon).", "HSE06 single point (81 atoms): 144 s on 16 vCPUs (AMD EPYC)."]}